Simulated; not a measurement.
{"formula": "Zr2Ni9Sb", "space_group": "P4/mmm", "property": "plasma frequency and Fermi velocity", "method": {"name": "r²SCAN", "program": "The DFT code and BoltzTraP2 26.3.1", "known_error": "In our tests on 28 metals, its plasma frequencies missed the measured ones by 13% in the median and were mostly too high, most of all in the magnets Fe and FeSn, at 1.7 and 2.6 times the measured."}, "notes": ["BoltzTraP2 interpolated the bands from 140 irreducible k-points. The sums over the Fermi surface are at 300 K, without spin–orbit coupling. The plasma frequency is Drude's, unscreened. All electrons are taken to have one mean free path λ, which isn't calculated. Correlations that make electrons heavier are left out."], "values": {"plasma_frequency_eV": 1.94, "rms_fermi_velocity_1e5_m_per_s": 2.25, "resistivity_times_mean_free_path_1e-16_ohm_m2": 31.4, "lowest_plasma_frequency_eV": 1.33, "highest_plasma_frequency_eV": 2.18, "resistivity_times_mean_free_path_along_best_axis_1e-16_ohm_m2": 25.3, "resistivity_times_mean_free_path_along_worst_axis_1e-16_ohm_m2": 60.8}, "structure": {"cell": {"a": 3.714, "c": 11.082}, "sites": [["Zr", "2g", 0, 0, 0.3328], ["Ni", "1c", 0.5, 0.5, 0], ["Ni", "2e", 0, 0.5, 0.5], ["Ni", "2h", 0.5, 0.5, 0.3319], ["Ni", "4i", 0, 0.5, 0.1655], ["Sb", "1a", 0, 0, 0]], "relaxed_in": "r²SCAN", "starting_structure": "a guess, made by putting other elements into a known structure and scaling its cell"}, "ground_state": {"method": "r²SCAN", "program": "dft", "energy_above_hull_meV_per_atom": 52, "magnetic_order": "none"}, "notes_on_the_results": {"notes": ["The plasma frequency is 2.18 eV in the ab plane and 1.33 along c, with a root mean square of 1.94. On their own k-mesh, these sums have 0.36 states per eV and atom at the Fermi level.", "The resistivity times λ is 25.3 × 10⁻¹⁶ Ω m² in the ab plane and 60.8 along c, with a harmonic mean of 31.4."]}, "run_times": {"this_property": ["r²SCAN single point with band energies (12 atoms, 288 k-points, bands at 60 k-points): 30 s on 4 vCPUs (Intel Xeon).", "r²SCAN single point with band energies, 2 runs (12 atoms, 288 k-points): 11 s (bands at 140 k-points) and 12 s (bands at 320 k-points) on 16 vCPUs.", "BoltzTraP2, band interpolation and Boltzmann transport, 2 runs (12 atoms, 9 bands): 3 s (60 irreducible k-points) and 4 s (140 irreducible k-points) on 4 vCPUs (AMD EPYC).", "Together these used 8.6 vCPU-minutes."]}}